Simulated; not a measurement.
{"solid": "V2H", "about": "A crystal that was calculated as a possible film or rival in conductors' atomic layer deposition. It may be unstable, or no solid at these temperatures. It was relaxed from 2 structures of databases, of which the lowest goes on, with no shaking. No other forms were searched, so this needn't be the lowest or the usual one.", "method": "Plane-wave PAW DFT, with no Hubbard U or spin–orbit coupling. rev-vdW-DF2 made the structures, and the other functionals are single points on those. Each energy had a search for lower electronic states, and is extrapolated to no smearing. optB88-vdW is close kin to rev-vdW-DF2, so their agreement shows little, and RPBE has no dispersion, which leaves layered and molecular crystals strained or unbound. Every functional's thermal terms come from rev-vdW-DF2's harmonic phonons (by phonopy), at a fixed volume, with no electronic, magnetic or configurational entropy. Melting, sublimation and other changes of phase are ignored.", "lab_check": "This sort of solid hasn't been checked against measurements here.", "formation_in_eV_an_atom": {"from": "solid V and H₂ as an ideal gas at 1 bar", "static_energy": {"rev-vdW-DF2": -0.146, "r²SCAN+rVV10": -0.192, "optB88-vdW": -0.136, "RPBE": -0.099}, "agreement_on_that": "The methods agree on the sign, and range over 0.09 eV an atom, or 65% of their mean.", "enthalpy_at_298_K": {"rev-vdW-DF2": -0.144, "r²SCAN+rVV10": -0.191, "optB88-vdW": -0.134, "RPBE": -0.097}, "free_energy_at_200_°C": {"rev-vdW-DF2": -0.036, "r²SCAN+rVV10": -0.083, "optB88-vdW": -0.026, "RPBE": 0.011}, "free_energy_at_300_°C": {"rev-vdW-DF2": -0.013, "r²SCAN+rVV10": -0.06, "optB88-vdW": -0.003, "RPBE": 0.034}, "free_energy_at_400_°C": {"rev-vdW-DF2": 0.01, "r²SCAN+rVV10": -0.037, "optB88-vdW": 0.02, "RPBE": 0.056}}, "in_rev-vdW-DF2": {"space_group": "C2/m (12)", "volume_in_Å³_an_atom": 9.48, "shortest_distances_in_Å": {"H–H": 2.649, "H–V": 1.786, "V–V": 2.508}, "structure": {"cell": {"a_Å": 2.649, "b_Å": 2.649, "c_Å": 4.428, "alpha": 95.981, "beta": 95.981, "gamma": 67.331}, "fractional_positions": "V 0.2703 0.2703 0.7313; V 0.7297 0.7297 0.2687; H 0.0000 0.0000 0.0000"}, "other_forms": [{"space_group": "I4_1/amd (141)", "higher_by_eV_an_atom": 0.001}], "phonons": {"atoms_in_the_supercell": 48, "highest_in_cm⁻¹_with_no_LO–TO_splitting": 1876, "zero_point_energy_in_eV_an_atom": 0.08, "entropy_at_298_K_in_J/K_a_mole_of_formula_units": 61.7}}, "run_times": ["rev-vdW-DF2 relaxation of a crystal, 2 runs (3 to 12 atoms): 18 to 32 s each on 16 vCPUs (Intel Xeon).", "rev-vdW-DF2 single point, with a search for lower electronic states, 2 runs (3 to 12 atoms): 12 to 49 s each on 16 vCPUs (AMD EPYC, Intel Xeon).", "r²SCAN+rVV10 single point, with a search for lower electronic states (3 atoms): 46 s on 16 vCPUs (AMD EPYC).", "optB88-vdW single point, with a search for lower electronic states (3 atoms): 13 s on 16 vCPUs (AMD EPYC).", "RPBE single point, with a search for lower electronic states (3 atoms): 14 s on 16 vCPUs (Intel Xeon).", "rev-vdW-DF2 forces for phonopy's finite displacements, in the DFT code (48 atoms): 70 s on 16 vCPUs (AMD EPYC)."]}